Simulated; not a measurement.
{"reaction": "TiHBr3 + H2 → TiH2Br2 + HBr", "what": "Hydrogenolysis in the gas: one H of H2 takes the place of Br on Ti, and that leaves with the other.", "about": "One reaction of two uncharged molecules in the gas. The first is a precursor for atomic layer or chemical vapour deposition, a fragment of one or the product of its earlier exchanges, and the other a co-reactant, etchant, by-product or radical that it may meet. Such reactions run where doses overlap, and are only analogues of those on a surface. The reaction was listed by rule, so the same pair may react faster in another way, and its molecules may never have been made. Each is taken as a monomer, though some, such as BH3 and many of Al's, dimerise. Formulas show which atoms are joined, and no multiple bonds.", "method": {"program": "PySCF 2.15.1, in Gaussian basis sets with density fitting. Elements beyond Kr have scalar-relativistic core potentials, and lighter ones no relativity.", "search": "The learned potential OrbMol-v2 searched each molecule's shapes, conformers and spins. It sought the path from random guesses with the bonds half made, and by drawing the free molecules together, and followed each saddle down on both sides. Isomers of one complex are taken to interconvert freely.", "structures": "The lowest few forms of each molecule and the lowest path's saddles were relaxed in ωB97X-D3(BJ), in def2-TZVP with def2-SVP on C and H. So were that path's intermediates, and the reactants' complex and the deepest one where the potential binds them by over 34 kJ/mol, in one whole spin. That functional also gave the harmonic vibrations (by finite differences), the dipoles, the Mayer bond orders and the Hirshfeld charges, whose free atoms are spherical, spin-restricted Hartree–Fock ones.", "energies": "Single points on those structures in def2-TZVPD, with no counterpoise correction. ωB97M-V is the main method, and each molecule has the spin that is lowest in it. Open shells are unrestricted, and so is a singlet saddle, pair's complex or molecule with a partly filled d shell, where ωB97X-D3(BJ) finds that lower. Those states were tested for stability only in that functional, from which the others start. The d⁰ molecules of Cr, Ru and Os were tested too, unless a doubt says otherwise, but are taken as open shells only where all four functionals prefer that by 8 kJ/mol or more, since exact exchange favours it. Other singlet molecules are restricted and untested. r²SCAN has no exact exchange, and usually puts barriers too low. Spin–orbit coupling is left out, but for the levels of free O, OH and halogen atoms, which are from separate first-order PBE0 runs in our DFT code.", "CCSD(T)": "On restricted Hartree–Fock orbitals with a frozen core, in def2-TZVPP, plus MP2's change on going to def2-QZVPP. It isn't extrapolated to a complete basis. Transition metals' outer s and p shells, and the d shells of Ga to Br and In to I, are correlated in these valence bases with no counterpoise correction, which overbinds their saddles and complexes (by up to 26 kJ/mol, or 39%, in a few tests in MP2).", "thermal_terms": "Ideal gases at 1 bar, of rigid rotors with unscaled harmonic vibrations, each in one conformer. The entropy of modes under about 100 cm⁻¹ is damped by Grimme's formula. All the methods share these terms.", "rates": "Transition-state theory from the free reactants over each saddle, with Eckart's tunnelling. That is in series with their meeting, as hard spheres 5 Å across, and with the products' parting, by detailed balance with such a meeting (or for a single product, with its falling apart at kT/h). They're forward rates, in the limit of high pressure, with any complex in a steady state. An error of 10 kJ/mol changes one eightfold at 300 °C. The shared entropies' error can be tenfold too, and isn't in the spread."}, "known_errors": ["Against measurements on small molecules, ωB97M-V missed three of our five marks. Its reaction enthalpies are off by 7 kJ/mol on average (8%) in 27 cases with no transition metal, which passed, and by 20 (24%) in 14 with one, which missed. Its 16 rates of abstraction are off threefold on average, which passed. Its 12 other rates are off twentyfold, and their changes between like cases by 106%, which missed. The worst are its only two of transition metals: Ti(NMe2)4 with NH3 is ten million times too slow, for no known reason, and Fe(CO)4 with H2, which changes spin, 20,000 times too fast. Its 20 activation energies are off by 7 kJ/mol (42%), which missed. In that order CCSD(T), which lacks that Ti case, is off by 6%, 16%, elevenfold, eightfold and 21%. Four more cases have no calculated rate. Nearly all the rates are of silanes and germanes, and none is of Mo, W, Ru, Rh or Ir, nor of an exchange between centres, a silylation, an addition to an oxo or a transfer of O.", "In 47 random cases with a rate, most of them small, a separate search from other random starts gave one over ten times higher in 1 (2%), by 300,000 times, and over ten times lower in 2.", "DFT refines only the potential's lowest saddle for a stage, unless that fails. "], "molecules": {"TiHBr3": {"spin": "singlet", "reacting_bonds": ["Ti–Br 2.30 Å, order 1.20"], "dipole_D": 0.13, "symmetry_number": 3}, "H2": {"spin": "singlet", "reacting_bonds": ["H–H 0.76 Å, order 1.00"], "dipole_D": 0.0, "symmetry_number": 2}, "TiH2Br2": {"spin": "singlet", "reacting_bonds": ["Ti–H 1.67 Å, order 0.97"], "dipole_D": 0.24, "symmetry_number": 2}, "HBr": {"spin": "singlet", "reacting_bonds": ["H–Br 1.42 Å, order 0.99"], "dipole_D": 0.95, "symmetry_number": 1}}, "reaction_enthalpy_at_298_K_kJ_mol": {"ωB97M-V": 175.5, "PW6B95-D3(BJ)": 190.5, "PBE0-D3(BJ)": 187.9, "r²SCAN-D4": 201.5, "CCSD(T)": 195.1, "range": "26.0 kJ/mol, 14% of their mean size", "signs": "agree"}, "of_which_zero_point_kJ_mol": 1.6, "reaction_entropy_at_298_K_J_mol_K": 33.6, "ωB97M-V_reaction_free_energy_at_1_bar_kJ_mol": {"100 °C": 162.6, "200 °C": 158.8, "300 °C": 155.1, "400 °C": 151.3}, "paths": [{"whole_spin": "singlet", "tries": 64, "path": "The lowest found. A lower one may exist.", "stages": [{"no_barrier": "On the potential the free products can fall together into the reactants' complex with no barrier. ωB97X-D3(BJ) single points at 22 places on that approach, from +0 to -199 kJ/mol over those molecules in their lowest spins, show none over 4 kJ/mol, though one between two of them wouldn't show, and that functional and basis tend to bind more than ωB97M-V does."}], "lowest_complexes_found": [{"what": "the products' complex", "enthalpy_over_the_free_reactants_at_298_K_kJ_mol": {"ωB97M-V": 147.1, "PW6B95-D3(BJ)": 164.9, "PBE0-D3(BJ)": 158.0, "r²SCAN-D4": 181.3, "range": "34.2 kJ/mol, 21% of their mean size", "signs": "agree"}, "entropy_at_298_K_J_mol_K": -85.5, "parting": ["Ti–Br 2.69 Å, order 0.41", "H–H 2.59 Å, order 0.00"], "forming": ["Ti–H 1.66 Å, order 0.85", "H–Br 1.42 Å, order 0.96"], "charge_on_the_first_reactants_atoms_e": -0.04}]}], "rates": {"no_saddle": "The methods enter only by the reaction's free energy, so their agreement says nothing of the rate's error.", "°C": [100, 200, 300, 400], "log10_rate_constant_cm3_per_molecule_and_s": {"ωB97M-V": [-32.3, -27.0, -23.6, -21.2], "PW6B95-D3(BJ)": [-34.4, -28.7, -24.9, -22.3], "PBE0-D3(BJ)": [-34.0, -28.4, -24.7, -22.1], "r²SCAN-D4": [-35.9, -29.9, -25.9, -23.2], "CCSD(T)": [-35.0, -29.2, -25.4, -22.7], "range": [3.6, 2.9, 2.3, 2.0]}, "ωB97M-V_log10_chance_per_collision": [-23.5, -18.3, -14.9, -12.5], "ωB97M-V_limited_at_300_°C_by": "the products' parting, so this is only a ceiling, and the need to line up can make the real rate far lower"}, "run_times": ["search over shapes, conformers and spins, with the learned potential OrbMol-v2, 4 runs (2 to 5 atoms): 12 to 19 s each on 4 vCPUs (AMD EPYC, Intel Xeon).", "ωB97X-D3(BJ) relaxations and vibrations, and single points in four functionals, in PySCF, 2 runs (5 atoms): 139 to 195 s each on 8 vCPUs (AMD EPYC, Intel Xeon).", "ωB97X-D3(BJ) relaxations and vibrations, and single points in four functionals, in PySCF, 2 runs (2 atoms): 8 to 10 s each on 4 vCPUs (AMD EPYC).", "search for a reaction's path, with the learned potential OrbMol-v2 (7 atoms): 152 s on 16 vCPUs (AMD EPYC).", "ωB97X-D3(BJ) single points along a path, in PySCF (7 atoms): 285 s on 8 vCPUs (AMD EPYC).", "ωB97X-D3(BJ) relaxation of a complex, its vibrations, and single points in four functionals, in PySCF (7 atoms): 451 s on 8 vCPUs (AMD EPYC).", "CCSD(T) in a triple-zeta basis, and MP2 in that and a quadruple-zeta one, in PySCF (5 atoms): 428 s on 16 vCPUs (AMD EPYC).", "CCSD(T) in a triple-zeta basis, and MP2 in that and a quadruple-zeta one, in PySCF, 2 runs (2 atoms): 4 to 6 s each on 4 vCPUs (AMD EPYC).", "CCSD(T) in a triple-zeta basis, and MP2 in that and a quadruple-zeta one, in PySCF (5 atoms): 159 s on 8 vCPUs (AMD EPYC)."]}